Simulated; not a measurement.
{"material": "P6₃/mmc TlInS₂(0001) on R3m InSe(0001)", "family": "junctions of semiconductors and insulators", "design": {"substrate": "InSe R3m", "film": "TlInS2", "fit": 1}, "method": "One abrupt interface between two stoichiometric slabs in vacuum, at 0 K, with the film strained to the substrate. Indices are on the axes of each space group's standard setting. Each crystal was relaxed beforehand in r²SCAN+rVV10 in VASP. The learned potential PET-MAD ranked its faces and endings, and with D3 chose the arrangement, and but for magnetic metals and some other magnets set the film's thinning and inner displacements and each slab's far face, which DFT holds as they are. r²SCAN+rVV10 in our DFT code (PAW, 480 eV, dipole correction) relaxed up to 6 Å on each side of the interface, and the same atoms of each slab alone, for up to three pairs of endings. The values are those of the pair with the highest work of separation less the cost of its two cuts, which is the potential's less what the bare slabs gain in DFT. Band edges are those of the unstrained bulk crystals in HSE06, plus any spin–orbit shift from r²SCAN in VASP, lined up by the atoms' potentials in each slab's middle, and followed to the interface along any field there.", "check_against_measurements": {"summary": "The valence offsets were compared with published measurements on 103 pairs, whatever face was measured, and the conduction offsets on 40, many of them derived from measured gaps. They were 0.91 and 0.93 eV off (root mean square). Half of the valence offsets were within 0.38 eV, but 19 missed by over 1 eV, and the worst by 3.9 eV. Sorted afterwards, those with a face that is said to be made neutral by a partly filled plane, or with a warning of a field, did no better than predicting no change, and those with a gap of over 6 eV were about 1.2 eV off. The work and the dipole are unchecked. About a fifth of the library was added after this comparison: most of its magnets, ordered alloys and semimetals, every crystal of over 24 atoms, and those with Pr, Nd or a noble gas.", "properties": {"valence offset": {"bar": "missed, with a mean error in a change of 0.92 eV, against a bar of 0.35 and 1.76 for predicting no change", "least_change_taken_as_resolved": "0.95 eV"}, "conduction offset": {"bar": "missed, with a mean error in a change of 0.70 eV, against a bar of 0.35 and 1.42 for predicting no change", "least_change_taken_as_resolved": "0.95 eV"}}}, "known_limit": "Our DFT code often warns that a k-mesh, which is shifted off Γ, lacks the crystal's symmetry. For 107 bulk crystals with that warning, the HSE06 gaps were within 0.1 eV of VASP's. Its effect on the slabs is untested.", "warnings": ["Spin–orbit coupling may close or invert TlInS₂'s gap, which these edges don't allow for, so they may be out by a few tenths of an eV.", "Nothing tests how far the two crystals would react in time, or whether this interface could be grown. Other faces, endings or oxygen contents can give very different values."], "caution": "Some of these results are doubtful; see the notes after them.", "substrate": {"formula": "InSe", "space_group": "R3m", "lattice_lengths_A": [4.022, 4.022, 25.297], "face": "(0001)", "cells_in_the_ending": 1, "outer_planes_before_relaxing": "Se, In at 1.3 Å", "on_the_relaxed_bare_face": "each element's outermost atom lies at a depth of 0.0 Å for Se and 1.3 Å for In", "hse06_gap_eV": 1.12, "r2scan_rvv10_gap_without_spin_orbit_coupling_eV": 0.8, "spin_orbit_coupling_included": true, "bare_ionisation_energy_eV": 5.68, "bare_electron_affinity_eV": 4.55}, "film": {"formula": "TlInS2", "space_group": "P6_3/mmc", "lattice_lengths_A": [3.842, 3.842, 14.867], "face": "(0001)", "cells_in_the_ending": 2, "outer_planes_before_relaxing": "Tl, S₂ at 2.3 Å", "on_the_relaxed_bare_face": "each element's outermost atom lies at a depth of 0.0 Å for Tl, 1.8 Å for S and 3.2 Å for In", "note": "The lattice lengths are the unstrained crystal's, and the bare levels the strained film's.", "hse06_gap_eV": 0.78, "r2scan_rvv10_gap_without_spin_orbit_coupling_eV": 0.55, "spin_orbit_coupling_included": true, "bare_ionisation_energy_eV": 4.36, "bare_electron_affinity_eV": 3.57}, "fit": "2 cells of TlInS₂(0001) on 2 of InSe(0001), with [2-1-10] along [1-210], in 28.0 Å² and 48 atoms; the film is strained by +4.7% and +4.7% in the plane and −3.3% along its normal", "values": {"valence_offset_eV": 1.09, "conduction_offset_eV": 0.75, "work_of_separation_J_per_m2": 0.21, "shortest_distance_across_A": 3.61, "interface_dipole_eV": -0.23, "alignment": "staggered (type II), with the lower conduction edge in InSe and the higher valence edge in TlInS₂"}, "standard_errors": {"valence_offset_eV": 0.2, "conduction_offset_eV": 0.2, "interface_dipole_eV": 0.2}, "definitions": {"valence_offset_eV": "The film's valence edge less the substrate's.", "conduction_offset_eV": "The film's conduction edge less the substrate's.", "work_of_separation_J_per_m2": "The energy to part the interface into two relaxed slabs, with the film still strained.", "shortest_distance_across_A": "The shortest distance between an atom of the substrate and one of the film.", "interface_dipole_eV": "How far joining raises the film's levels against the substrate's, from where a common vacuum level puts them.", "standard_errors": "Rough allowances for tied endings, a field in a slab, charge in r²SCAN's bands or a semimetal's gap on the k-mesh. They aren't statistical, and leave out the method's own error."}, "search": ["the learned potential PET-MAD, with D3's dispersion, relaxed 32 placings, and has a work of separation of 0.24 J/m² for this one", "InSe ends, before relaxing and in one cell of its face, in Se, In at 1.3 Å", "TlInS₂(0001) is made neutral by a partly filled outer plane, and ends, before relaxing and in 2 cells of its face, in Tl, S₂ at 2.3 Å"], "other_endings": [], "bonding": "shortest distance across 3.61 Å (Tl–Se, the film's atom first); contacts within 1.17 times their covalent radii and 0.7 Å of both atoms' shortest: none", "structure": {"cell_A": [[4.022, 0.0, 0.0], [0.0, 6.966, 0.0], [0.0, 0.0, 60.48]], "symbols": "Se In In Se Se In In Se Se In In Se Se In In Se Se In In Se Se In In Se Tl S S In In S S Tl Tl S S In In S S Tl Tl S S In In S S Tl", "substrate_atoms": 24, "positions_from_the_learned_potential_A": [[2.02, 3.49, 7.35], [0.0, 2.33, 8.62], [4.02, 2.32, 11.42], [4.02, 0.0, 12.69], [4.02, 2.32, 15.79], [2.01, 1.16, 17.06], [2.01, 1.16, 19.85], [4.02, 2.32, 21.12], [2.01, 1.16, 24.22], [4.02, 0.0, 25.49], [2.02, 3.46, 28.26], [2.02, 1.17, 29.6], [0.0, 0.01, 7.35], [2.02, 5.81, 8.62], [2.01, 5.81, 11.42], [2.01, 3.48, 12.69], [2.01, 5.81, 15.79], [0.0, 4.64, 17.06], [4.02, 4.64, 19.85], [2.01, 5.81, 21.12], [4.02, 4.64, 24.22], [2.01, 3.48, 25.48], [0.01, 0.02, 28.3], [0.01, 4.63, 29.55], [0.03, 0.05, 53.13], [0.03, 2.3, 51.18], [2.04, 5.86, 51.23], [0.03, 4.62, 49.83], [2.04, 1.19, 49.83], [2.04, 3.51, 48.45], [0.03, 6.94, 48.44], [0.03, 2.32, 46.24], [2.04, 5.81, 46.24], [2.04, 3.49, 44.02], [0.03, 0.0, 44.02], [0.03, 4.65, 42.64], [2.04, 1.17, 42.64], [0.03, 2.33, 41.25], [2.04, 5.81, 41.25], [2.04, 3.49, 39.05], [0.03, 0.01, 39.05], [0.03, 2.31, 36.88], [2.04, 5.84, 36.88], [0.03, 4.62, 35.47], [2.04, 1.19, 35.48], [2.03, 3.5, 34.14], [0.02, 6.95, 34.11], [2.03, 5.77, 32.25]], "relaxed_positions_A": [[2.02, 3.49, 7.35], [0.0, 2.33, 8.62], [4.02, 2.32, 11.42], [4.02, 0.0, 12.69], [4.02, 2.32, 15.79], [2.01, 1.16, 17.06], [2.01, 1.16, 19.85], [4.02, 2.32, 21.12], [2.01, 1.16, 24.22], [4.02, 0.0, 25.5], [2.02, 3.47, 28.26], [2.02, 1.17, 29.57], [0.0, 0.01, 7.35], [2.02, 5.81, 8.62], [2.01, 5.81, 11.42], [2.01, 3.48, 12.69], [2.01, 5.81, 15.79], [0.0, 4.64, 17.06], [4.02, 4.64, 19.85], [2.01, 5.81, 21.12], [4.02, 4.64, 24.22], [2.01, 3.48, 25.48], [0.0, 0.01, 28.3], [0.01, 4.62, 29.52], [0.03, 0.06, 53.15], [0.02, 2.3, 51.2], [2.03, 5.86, 51.25], [0.02, 4.63, 49.85], [2.04, 1.2, 49.85], [2.03, 3.52, 48.48], [0.02, 6.94, 48.47], [0.03, 2.33, 46.26], [2.04, 5.81, 46.26], [2.03, 3.49, 44.05], [0.02, 0.01, 44.05], [0.02, 4.66, 42.66], [2.04, 1.17, 42.66], [0.03, 2.33, 41.28], [2.04, 5.82, 41.28], [2.04, 3.5, 39.07], [0.03, 0.01, 39.07], [0.03, 2.3, 36.87], [2.03, 5.84, 36.87], [0.02, 4.63, 35.49], [2.04, 1.19, 35.5], [2.03, 3.51, 34.13], [0.02, 6.95, 34.09], [2.03, 5.77, 32.3]], "largest_force_eV_per_A": 0.065}, "notes_on_the_results": {"warnings": ["TlInS₂'s bare levels, and so the dipole, are those of its partly filled plane, and may be far from a real surface's. So may the line-up, where the crystals hardly bond.", "In r²SCAN's narrower gaps the two crystals' bands overlap, so charge that passes between them may make the offsets too small."]}, "run_times": ["structure search with the learned potential PET-MAD and D3 (48 atoms): 87 s on 16 vCPUs (AMD EPYC).", "r²SCAN+rVV10 potentials and edges of a bulk crystal in our DFT code, 2 runs (4 to 8 atoms): 5 to 8 s each on 16 vCPUs (AMD EPYC, Intel Xeon).", "HSE06 band edges of a bulk crystal in our DFT code, 2 runs (4 to 8 atoms): 12 to 13 s each on 16 vCPUs (AMD EPYC).", "r²SCAN+rVV10 relaxation of a slab in our DFT code, 3 runs (24 to 48 atoms): 13 to 78 s each on 16 vCPUs (AMD EPYC, Intel Xeon).", "r²SCAN+rVV10 single point of a slab in our DFT code, 3 runs (24 to 48 atoms): 19 to 149 s each on 16 vCPUs (AMD EPYC, Intel Xeon)."]}